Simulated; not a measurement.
{"formula": "EuGaAl3", "space_group": "I4mm", "property": "magnetic ground state among collinear orders", "method": {"name": "r²SCAN", "program": "dft", "known_error": "On compounds whose moments are Eu's in our tests, it told rightly whether a magnet has a net moment or is an antiferromagnet in 40 of 65, gave a net moment to 25 of the 51 antiferromagnets, and gave moments to all 6 that have no magnetic order. Its competing phases and elements may have used any of our builds. Put on one zero, their energies agreed within 0.13 meV per atom in nine of ten, but about one magnetic run in fifty ended in another state."}, "notes": ["The moments are spins alone, and a site's is that within a sphere whose radius is about 0.4 of its atom's shortest bond.", "The polarisation is averaged over about 0.1 eV.", "Eu's filled 4f levels lie too high, and can add states of one spin at the Fermi level, so the polarisation may be far too large.", "r²SCAN puts Eu's filled 4f levels too high, which narrows the gap of a compound of divalent Eu or closes it, and its volume can be 5% too small.", "r²SCAN can choose the wrong magnetic order in a metal."], "caution": "Some of these results are doubtful; see the notes after them.", "values": {"magnetic_order": "ferromagnetic", "kind_of_order_is_decided_in_this_method": true, "net_moment_μB_per_formula_unit": 7.05, "magnetisation_T": 0.8, "site_moments_μB": {"Eu": 6.85}, "spin_polarisation_at_fermi_level_percent": 21, "list_of_orders": [{"order": "parallel spins", "energy_meV_per_magnetic_atom": 0}, {"order": "spins opposed in none of the Eu–Eu pairs at 4.31 Å and half at 6.29 Å", "energy_meV_per_magnetic_atom": 11.2}, {"order": "spins opposed in all of the Eu–Eu pairs at 4.31 Å and half at 6.29 Å", "energy_meV_per_magnetic_atom": 11.7}, {"order": "spins opposed in half of the Eu–Eu pairs at 4.31 Å and half at 6.29 Å", "energy_meV_per_magnetic_atom": 13.8}]}, "structure": {"cell": {"a": 4.304, "c": 11.018}, "sites": [["Eu", "2a", 0, 0, 0], ["Ga", "2a", 0, 0, 0.3884], ["Al", "2a", 0, 0, 0.6151], ["Al", "4b", 0, 0.5, 0.2539]], "relaxed_in": "r²SCAN", "starting_structure": "a guess, made by putting other elements into another crystal's structure, and relaxing or resizing it with learned potentials"}, "ground_state": {"method": "r²SCAN", "program": "dft", "energy_above_hull_meV_per_atom": 0}, "notes_on_the_results": {"notes": ["By their coarse meshes of k-points, the list's energies can be several meV off.", "This is the lowest state found from five collinear starts. The list's distances and energies, per Eu, are from rougher runs with fewer k-points, on the structure relaxed from parallel spins. With the two compared states relaxed and with the full k-points, the best other state of short period (spins opposed in all of the pairs at 4.31 Å and half at 6.29 Å) lies 12.0 meV per Eu higher. An order that turns over less often, as with two layers up and two down, or unevenly, as with one spin in four, lies closer to parallel spins, at +9.2 meV per Eu with the full k-points, but isn't counted as the best other state. The list leaves out further states, from +16.4 up."]}}